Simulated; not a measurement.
{"series": "Pairs of a vacancy of N with a defect on a site of N in wurtzite AlN, at the charge -1", "what_changes": "the partner", "about": "These values are gathered from the members' own records, and the series may have further members that aren't given here. A pair of members is compared in the methods that have both. The methods disagree on it if two put it in opposite orders, each by more than any stated margin, and it's otherwise too close to tell if one is within that margin. Signs are counted likewise. A percentage is null where the mean size is within the margin. Agreement between methods doesn't show that they're right.", "quantities": [{"quantity": "the relaxation volume with the Fermi level tied to the valence band's edge, in Å³", "methods_and_checks": ["Plane-wave PAW DFT, from supercells' stresses, with each method on its own lattice. Against measurements, and as a share of their mean size, HSE06 missed the volumes of 12 dopants in Si, Ge, GaAs and diamond by 20% on average, the pressure shifts of 16 levels in Si, Ge, GaAs and InP by 19%, and the traceless dipoles of 6 defects in Si and diamond by 26%, with every clear sign right. Most of those levels' shifts are largely the band's own. No other host was checked, and so no oxide or nitride."], "members": [{"member": "O on a site of N", "HSE06": 1.9, "DD-r²SCAN": 1.9, "r²SCAN": 1.8}, {"member": "S on a site of N", "HSE06": 14.4, "DD-r²SCAN": 14.4, "r²SCAN": 14.3}], "agreement": {"margin": 0.7, "all methods": {"on_each_member's_sign": {"agree": 2, "disagree": 0}, "on_each_pair's_order": {"agree": 1, "disagree": 0}}, "DD-r²SCAN against HSE06": {"on_each_member's_sign": {"agree": 2, "disagree": 0}, "on_each_pair's_order": {"agree": 1, "disagree": 0}, "mean_difference": 0.0, "mean_absolute_difference_as_percent_of_the_mean_size": 0.0, "mean_absolute_difference_in_changes_between_members_as_percent_of_their_mean_size": 0.0}, "r²SCAN against HSE06": {"on_each_member's_sign": {"agree": 2, "disagree": 0}, "on_each_pair's_order": {"agree": 1, "disagree": 0}, "mean_difference": -0.1, "mean_absolute_difference_as_percent_of_the_mean_size": 1.2, "mean_absolute_difference_in_changes_between_members_as_percent_of_their_mean_size": 0.0}}}]}